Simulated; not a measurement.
{"material": "I-43d Sc₄C₃(110) on P4/nmm LaOF(100)", "family": "junctions of semiconductors and insulators", "design": {"substrate": "LaOF", "film": "Sc4C3", "fit": 1}, "method": "One abrupt interface between two stoichiometric slabs in vacuum, at 0 K, with the film strained to the substrate. Indices are on the axes of each space group's standard setting. Each crystal was relaxed beforehand in r²SCAN+rVV10 in VASP. The learned potential PET-MAD ranked its faces and endings, and with D3 chose the arrangement, and but for magnetic metals and some other magnets set the film's thinning and inner displacements and each slab's far face, which DFT holds as they are. r²SCAN+rVV10 in our DFT code (PAW, 480 eV, dipole correction) relaxed up to 6 Å on each side of the interface, and the same atoms of each slab alone, for up to three pairs of endings. The values are those of the pair with the highest work of separation less the cost of its two cuts, which is the potential's less what the bare slabs gain in DFT. That pair's bare film is then compared, by its shape, with a table, made once beforehand, of the substrates that this library's calculations relaxed for the same cut of its face. Here the most like of them lies clearly above the lowest in a cell that tiles this one, of those with no more paired anions. So the film is also started from that lowest slab, strained to fit, and relaxed and run in the same way as the search's. It ends 0.11 J/m² lower, so the work of separation, the film's bare levels and the dipole are that film's. The field that carries the film's band edges to the interface in the joined cell is still fitted with the search's own film. Band edges are those of the unstrained bulk crystals in HSE06, plus any spin–orbit shift, lined up by the atoms' potentials in each slab's middle, and followed to the interface along any field there. The spin–orbit shifts of LaOF are from r²SCAN in VASP.", "check_against_measurements": {"summary": "The valence offsets were compared with published measurements on 103 pairs, whatever face was measured, and the conduction offsets on 40, many of them derived from measured gaps. They were 0.91 and 0.93 eV off (root mean square). Half of the valence offsets were within 0.38 eV, but 19 missed by over 1 eV, and the worst by 3.9 eV. Sorted afterwards, those with a face that is said to be made neutral by a partly filled plane, or with a warning of a field, did no better than predicting no change, and those with a gap of over 6 eV were about 1.2 eV off. The work and the dipole are unchecked. About a fifth of the library was added after this comparison: most of its magnets, ordered alloys and semimetals, every crystal of over 24 atoms, and those with Pr, Nd or a noble gas.", "properties": {"valence offset": {"bar": "missed, with a mean error in a change of 0.92 eV, against a bar of 0.35 and 1.76 for predicting no change", "least_change_taken_as_resolved": "0.95 eV"}, "conduction offset": {"bar": "missed, with a mean error in a change of 0.70 eV, against a bar of 0.35 and 1.42 for predicting no change", "least_change_taken_as_resolved": "0.95 eV"}}}, "warnings": ["Nothing tests how far the two crystals would react in time, or whether this interface could be grown. Other faces, endings or oxygen contents can give very different values."], "caution": "Some of these results are doubtful; see the notes after them.", "substrate": {"formula": "LaOF", "space_group": "P4/nmm", "lattice_lengths_A": [4.059, 4.059, 5.797], "face": "(100)", "cells_in_the_ending": 1, "outer_planes_before_relaxing": "LaOF, LaOF at 2.0 Å", "on_the_relaxed_bare_face": "each element's outermost atom lies at a depth of 0.0 Å for O, 0.1 Å for F and 0.1 Å for La", "hse06_gap_eV": 6.38, "r2scan_rvv10_gap_without_spin_orbit_coupling_eV": 5.02, "spin_orbit_coupling_included": true, "bare_ionisation_energy_eV": 5.82, "bare_electron_affinity_eV": -0.56}, "film": {"formula": "Sc4C3", "space_group": "I-43d", "lattice_lengths_A": [7.194, 7.194, 7.194], "face": "(110)", "cells_in_the_ending": 1, "outer_planes_before_relaxing": "Sc, ScC at 0.6 Å, C at 1.3 Å, ScC at 2.0 Å (the cut goes through a plane of Sc₂, and leaves it partly filled, with Sc)", "on_the_relaxed_bare_face": "each element's outermost atom lies at a depth of 0.0 Å for Sc and 1.3 Å for C", "note": "The lattice lengths are the unstrained crystal's, and the bare levels the strained film's.", "hse06_gap_eV": 0.97, "r2scan_rvv10_gap_without_spin_orbit_coupling_eV": 0.53, "spin_orbit_coupling_included": false, "bare_ionisation_energy_eV": 3.15, "bare_electron_affinity_eV": 2.18}, "fit": "2 cells of Sc₄C₃(110) on 3 of LaOF(100), with [001] along [011], in 70.6 Å² and 207 atoms; the film is strained by −1.3% and −2.3% in the plane and +1.2% along its normal", "values": {"valence_offset_eV": 3.98, "conduction_offset_eV": -1.43, "work_of_separation_J_per_m2": 1.7, "shortest_distance_across_A": 1.97, "interface_dipole_eV": 1.31, "alignment": "straddling (type I), with the lower conduction edge in Sc₄C₃ and the higher valence edge in Sc₄C₃"}, "standard_errors": {}, "definitions": {"valence_offset_eV": "The film's valence edge less the substrate's.", "conduction_offset_eV": "The film's conduction edge less the substrate's.", "work_of_separation_J_per_m2": "The energy to part the interface into two relaxed slabs, with the film still strained.", "shortest_distance_across_A": "The shortest distance between an atom of the substrate and one of the film.", "interface_dipole_eV": "How far joining raises the film's levels against the substrate's, from where a common vacuum level puts them."}, "search": ["the learned potential PET-MAD, with D3's dispersion, relaxed 32 placings of 2 pairs of endings, and has a work of separation of 1.86 J/m² for this one, against its own bare slabs", "LaOF ends, before relaxing and in one cell of its face, in LaOF, LaOF at 2.0 Å", "Sc₄C₃ ends, before relaxing and in one cell of its face, in Sc, ScC at 0.6 Å, C at 1.3 Å, ScC at 2.0 Å (the cut goes through a plane of Sc₂, and leaves it partly filled, with Sc)"], "other_endings": ["with Sc₄C₃ ending in Sc, Sc at 0.5 Å, C at 1.1 Å, C at 1.8 Å (the cut goes through a plane of Sc₂, and leaves it partly filled, with Sc), the search's own cells rank 0.09 J/m² behind in the same DFT, and that pair was taken no further"], "bonding": "shortest distance across 1.97 Å (Sc–O, the film's atom first); contacts within 1.17 times their covalent radii and 0.7 Å of both atoms' shortest: Sc–O 5.7 per nm² at 1.97–2.26 Å, Sc–F 2.8 per nm² at 2.10–2.15 Å, C–La 8.5 per nm² at 2.70–3.27 Å", "structure": {"cell_A": [[4.059, 5.797, 0.0], [-8.117, 5.797, 0.0], [0.0, 0.0, 53.76]], "symbols": "La O F La O F La O F La O F La O F La O F La O F La O F La O F La O F La O F La O F La O F La O F La O F La O F La O F La O F La O F La O F La O F La O F La O F La O F La O F La O F La O F Sc Sc C C C Sc Sc Sc Sc C C C Sc Sc Sc Sc C C C Sc Sc Sc Sc C C C Sc Sc Sc Sc C C C Sc Sc Sc Sc C C C Sc Sc Sc Sc C C C Sc Sc Sc Sc C C C Sc Sc Sc Sc C C C Sc Sc Sc Sc C C C Sc Sc Sc Sc C C C Sc Sc Sc Sc C C C Sc Sc Sc Sc C C C Sc Sc Sc Sc C C C Sc Sc Sc Sc C C C Sc Sc Sc Sc C C C Sc Sc Sc Sc C C C Sc Sc Sc Sc C C C Sc Sc", "substrate_atoms": 81, "positions_from_the_learned_potential_A": [[-2.03, 7.09, 6.68], [-4.05, 5.92, 6.59], [-4.05, 8.69, 6.66], [-4.06, 10.37, 8.52], [-2.03, 5.85, 8.59], [-2.03, 8.71, 8.61], [-2.03, 7.05, 10.68], [-4.06, 5.79, 10.64], [-4.06, 8.7, 10.64], [-4.06, 10.34, 12.68], [-2.03, 5.8, 12.68], [-2.03, 8.7, 12.68], [-2.03, 7.05, 14.71], [-4.06, 5.8, 14.71], [-4.06, 8.7, 14.71], [-4.06, 10.34, 16.74], [-2.03, 5.8, 16.74], [-2.03, 8.7, 16.74], [-2.02, 7.05, 18.78], [-4.04, 5.82, 18.79], [-4.02, 8.7, 18.8], [-4.05, 10.32, 20.7], [-2.09, 5.91, 21.0], [-1.96, 8.73, 20.92], [-1.75, 7.23, 22.92], [-4.51, 5.1, 23.18], [-4.14, 8.25, 22.45], [-6.09, 7.09, 6.68], [0.0, 0.12, 6.59], [0.01, 2.89, 6.66], [-0.0, 4.57, 8.52], [-6.09, 5.85, 8.59], [2.03, 2.91, 8.61], [-6.09, 7.05, 10.68], [-4.06, 11.59, 10.64], [0.0, 2.9, 10.64], [0.0, 4.54, 12.68], [-6.09, 5.8, 12.68], [2.03, 2.9, 12.68], [-6.09, 7.05, 14.71], [0.0, 0.0, 14.71], [-0.0, 2.9, 14.71], [0.0, 4.54, 16.74], [-6.09, 5.8, 16.74], [2.03, 2.9, 16.74], [-6.09, 7.06, 18.71], [-4.06, 11.58, 18.78], [0.06, 2.87, 18.72], [-0.03, 4.5, 20.81], [-6.12, 5.82, 20.79], [-6.05, 8.73, 20.73], [-6.28, 7.09, 22.66], [-3.75, 11.12, 23.34], [-0.17, 2.07, 21.81], [2.03, 7.09, 6.68], [0.0, 5.92, 6.59], [0.01, 8.69, 6.66], [-4.06, 4.57, 8.52], [2.03, 5.85, 8.59], [-2.03, 2.91, 8.61], [2.03, 7.05, 10.68], [-0.0, 5.79, 10.64], [-4.06, 2.9, 10.64], [-4.06, 4.54, 12.68], [2.03, 5.8, 12.68], [-2.03, 2.9, 12.68], [2.03, 7.05, 14.71], [-0.0, 5.8, 14.71], [0.0, 8.7, 14.71], [-4.06, 4.54, 16.74], [2.03, 5.8, 16.74], [-2.03, 2.9, 16.74], [2.04, 7.05, 18.81], [-0.01, 5.79, 18.86], [-0.1, 8.7, 18.76], [-4.05, 4.56, 20.77], [2.13, 5.77, 20.94], [-2.07, 3.18, 20.36], [2.22, 6.77, 23.21], [0.11, 5.61, 22.86], [0.37, 8.36, 22.42], [-4.7, 8.64, 47.17], [-1.94, 6.76, 46.92], [-2.97, 4.87, 46.62], [-5.99, 7.09, 46.04], [-2.99, 8.32, 45.68], [-6.31, 4.7, 45.38], [-5.05, 9.72, 44.65], [-4.15, 6.66, 44.83], [0.94, 1.84, 44.26], [-1.68, 5.48, 43.86], [-4.94, 4.33, 43.56], [-4.84, 7.69, 42.89], [-3.09, 9.1, 42.65], [-2.94, 5.92, 42.13], [-5.99, 5.88, 42.22], [1.98, 3.28, 41.67], [-1.79, 7.69, 41.49], [-1.8, 4.41, 40.9], [-4.83, 5.53, 40.29], [-4.11, 7.64, 40.11], [-7.14, 6.73, 39.59], [-0.04, 3.84, 39.61], [-3.09, 4.74, 39.1], [-5.85, 8.43, 38.93], [-2.82, 7.3, 38.31], [-0.78, 4.79, 37.72], [-5.12, 6.18, 37.54], [1.12, 2.99, 37.02], [-3.96, 8.79, 37.04], [-2.08, 6.18, 36.52], [-3.82, 4.79, 36.34], [-5.86, 7.31, 35.75], [-2.8, 8.42, 35.14], [-6.14, 4.74, 34.96], [-5.11, 9.63, 34.44], [-4.1, 6.73, 34.46], [0.97, 1.84, 33.95], [-1.79, 5.53, 33.78], [-4.85, 4.41, 33.16], [-4.84, 7.69, 32.57], [-3.09, 9.07, 32.39], [-2.94, 5.89, 31.87], [-5.99, 5.89, 31.89], [1.98, 3.28, 31.37], [-1.79, 7.69, 31.19], [-1.8, 4.41, 30.6], [-4.83, 5.53, 29.99], [-4.11, 7.63, 29.83], [-7.15, 6.74, 29.28], [-0.02, 3.85, 29.29], [-3.1, 4.72, 28.8], [-5.82, 8.43, 28.58], [-2.83, 7.27, 28.04], [-0.79, 4.85, 27.47], [-5.15, 6.19, 27.28], [1.2, 2.96, 26.63], [-3.88, 8.85, 26.88], [-2.17, 6.19, 26.23], [-3.85, 4.68, 26.2], [-6.09, 7.12, 25.44], [-2.66, 8.73, 25.05], [-5.81, 4.96, 24.73], [-4.51, 9.38, 24.22], [-2.67, 2.84, 47.17], [0.09, 0.96, 46.92], [3.12, 4.87, 46.62], [0.1, 7.09, 46.04], [-0.96, 2.52, 45.68], [-0.23, 4.7, 45.38], [-3.02, 3.92, 44.65], [1.93, 6.66, 44.83], [-1.09, 7.64, 44.26], [-3.71, 11.28, 43.86], [1.14, 4.33, 43.56], [1.25, 7.69, 42.89], [-1.06, 3.3, 42.65], [3.15, 5.92, 42.13], [0.09, 5.88, 42.22], [-4.11, 3.28, 41.67], [0.23, 1.89, 41.49], [-3.83, 10.21, 40.9], [1.26, 5.53, 40.29], [-2.08, 1.84, 40.11], [-1.06, 6.73, 39.59], [-2.07, 9.63, 39.61], [3.0, 4.74, 39.1], [0.24, 8.43, 38.93], [-0.79, 1.51, 38.31], [-2.81, 10.59, 37.72], [0.97, 6.18, 37.54], [-0.91, 8.79, 37.02], [-1.93, 2.99, 37.04], [-0.05, 0.38, 36.52], [2.26, 4.79, 36.34], [0.23, 7.31, 35.75], [-0.77, 2.63, 35.14], [-0.05, 4.74, 34.96], [-3.08, 3.84, 34.44], [1.99, 6.73, 34.46], [-1.06, 7.64, 33.95], [-3.82, 11.33, 33.78], [1.24, 4.41, 33.16], [1.25, 7.69, 32.57], [-1.06, 3.28, 32.39], [3.15, 5.89, 31.87], [0.1, 5.89, 31.89], [-4.11, 3.28, 31.37], [0.23, 1.89, 31.19], [-3.83, 10.21, 30.6], [1.26, 5.53, 29.99], [-2.08, 1.84, 29.77], [-1.03, 6.7, 29.3], [-2.05, 9.63, 29.37], [3.0, 4.76, 28.84], [0.23, 8.4, 28.68], [-0.8, 1.51, 27.92], [-2.9, 10.68, 27.61], [0.97, 6.2, 27.1], [-0.95, 8.7, 26.74], [-1.91, 3.1, 26.71], [-0.02, 0.35, 26.2], [2.29, 4.72, 25.74], [-0.01, 7.18, 25.37], [-1.28, 3.21, 24.61], [0.11, 4.87, 24.68], [-3.34, 3.6, 24.29]], "relaxed_positions_A": [[-2.03, 7.09, 6.68], [-4.05, 5.92, 6.59], [-4.05, 8.69, 6.66], [-4.06, 10.37, 8.52], [-2.03, 5.85, 8.59], [-2.03, 8.71, 8.61], [-2.03, 7.05, 10.68], [-4.06, 5.79, 10.64], [-4.06, 8.7, 10.64], [-4.06, 10.34, 12.68], [-2.03, 5.8, 12.68], [-2.03, 8.7, 12.68], [-2.03, 7.05, 14.71], [-4.06, 5.8, 14.71], [-4.06, 8.7, 14.71], [-4.06, 10.34, 16.74], [-2.03, 5.8, 16.74], [-2.03, 8.7, 16.74], [-2.02, 7.05, 18.81], [-4.05, 5.81, 18.79], [-4.03, 8.7, 18.77], [-4.05, 10.3, 20.7], [-2.07, 5.92, 20.96], [-1.97, 8.74, 20.91], [-1.82, 7.18, 22.96], [-4.27, 5.18, 23.18], [-4.17, 8.23, 22.45], [-6.09, 7.09, 6.68], [0.0, 0.12, 6.59], [0.01, 2.89, 6.66], [-0.0, 4.57, 8.52], [-6.09, 5.85, 8.59], [2.03, 2.91, 8.61], [-6.09, 7.05, 10.68], [-4.06, 11.59, 10.64], [0.0, 2.9, 10.64], [0.0, 4.54, 12.68], [-6.09, 5.8, 12.68], [2.03, 2.9, 12.68], [-6.09, 7.05, 14.71], [0.0, 0.0, 14.71], [0.0, 2.9, 14.71], [0.0, 4.54, 16.74], [-6.09, 5.8, 16.74], [2.03, 2.9, 16.74], [-6.09, 7.07, 18.74], [-4.05, 11.58, 18.77], [0.06, 2.87, 18.68], [-0.04, 4.49, 20.77], [-6.1, 5.83, 20.81], [-6.06, 8.74, 20.72], [-6.35, 7.09, 22.68], [-3.9, 11.13, 23.1], [-0.2, 2.1, 21.7], [2.03, 7.09, 6.68], [0.0, 5.92, 6.59], [0.01, 8.69, 6.66], [-4.06, 4.57, 8.52], [2.03, 5.85, 8.59], [-2.03, 2.91, 8.61], [2.03, 7.05, 10.68], [-0.0, 5.79, 10.64], [-4.06, 2.9, 10.64], [-4.06, 4.54, 12.68], [2.03, 5.8, 12.68], [-2.03, 2.9, 12.68], [2.03, 7.05, 14.71], [0.0, 5.8, 14.71], [0.0, 8.7, 14.71], [-4.06, 4.54, 16.74], [2.03, 5.8, 16.74], [-2.03, 2.9, 16.74], [2.04, 7.05, 18.82], [-0.01, 5.79, 18.81], [-0.12, 8.7, 18.73], [-4.04, 4.56, 20.81], [2.1, 5.76, 20.86], [-2.1, 3.21, 20.29], [2.19, 6.72, 23.13], [0.11, 5.51, 22.85], [0.34, 8.34, 22.43], [-4.67, 8.6, 47.2], [-1.9, 6.72, 46.96], [-2.94, 4.83, 46.65], [-5.95, 7.05, 46.08], [-2.96, 8.28, 45.71], [-6.28, 4.66, 45.42], [-5.02, 9.68, 44.68], [-4.12, 6.62, 44.87], [0.97, 1.8, 44.3], [-1.65, 5.44, 43.89], [-4.91, 4.29, 43.59], [-4.81, 7.65, 42.92], [-3.06, 9.06, 42.69], [-2.91, 5.89, 42.17], [-5.96, 5.84, 42.25], [2.01, 3.24, 41.7], [-1.76, 7.65, 41.53], [-1.77, 4.37, 40.94], [-4.8, 5.49, 40.32], [-4.08, 7.6, 40.15], [-7.11, 6.7, 39.63], [-0.01, 3.8, 39.65], [-3.06, 4.7, 39.13], [-5.82, 8.39, 38.96], [-2.79, 7.27, 38.34], [-0.75, 4.75, 37.75], [-5.09, 6.14, 37.58], [1.15, 2.95, 37.06], [-3.93, 8.75, 37.07], [-2.05, 6.14, 36.55], [-3.79, 4.75, 36.38], [-5.83, 7.27, 35.79], [-2.77, 8.39, 35.17], [-6.11, 4.7, 35.0], [-5.08, 9.6, 34.48], [-4.07, 6.7, 34.5], [1.0, 1.8, 33.98], [-1.76, 5.49, 33.81], [-4.82, 4.37, 33.19], [-4.81, 7.65, 32.6], [-3.06, 9.04, 32.43], [-2.91, 5.85, 31.91], [-5.95, 5.85, 31.92], [2.01, 3.24, 31.4], [-1.76, 7.65, 31.23], [-1.77, 4.37, 30.64], [-4.8, 5.49, 30.02], [-4.07, 7.6, 29.85], [-7.14, 6.71, 29.3], [0.02, 3.81, 29.33], [-3.08, 4.67, 28.84], [-5.79, 8.39, 28.57], [-2.8, 7.25, 28.04], [-0.72, 4.8, 27.48], [-5.11, 6.16, 27.37], [1.23, 2.93, 26.61], [-3.85, 8.82, 26.84], [-2.12, 6.12, 26.29], [-3.79, 4.62, 26.21], [-6.04, 7.06, 25.46], [-2.59, 8.86, 25.0], [-5.5, 5.02, 24.79], [-4.43, 9.44, 24.15], [-2.64, 2.8, 47.2], [0.13, 0.93, 46.96], [3.15, 4.83, 46.65], [0.13, 7.05, 46.08], [-0.93, 2.49, 45.71], [-0.19, 4.66, 45.42], [-2.99, 3.88, 44.68], [1.97, 6.62, 44.87], [-1.06, 7.6, 44.3], [-3.68, 11.24, 43.89], [1.18, 4.29, 43.59], [1.28, 7.65, 42.92], [-1.03, 3.26, 42.69], [3.18, 5.89, 42.17], [0.13, 5.84, 42.25], [-4.07, 3.24, 41.7], [0.27, 1.85, 41.53], [-3.8, 10.17, 40.94], [1.29, 5.49, 40.32], [-2.05, 1.8, 40.15], [-1.02, 6.7, 39.63], [-2.04, 9.6, 39.65], [3.03, 4.7, 39.13], [0.27, 8.39, 38.96], [-0.76, 1.47, 38.34], [-2.78, 10.55, 37.75], [1.0, 6.14, 37.58], [-0.88, 8.75, 37.06], [-1.9, 2.95, 37.07], [-0.02, 0.34, 36.55], [2.3, 4.75, 36.38], [0.26, 7.27, 35.79], [-0.74, 2.59, 35.17], [-0.02, 4.7, 35.0], [-3.05, 3.8, 34.48], [2.02, 6.7, 34.5], [-1.03, 7.6, 33.98], [-3.79, 11.29, 33.81], [1.27, 4.37, 33.19], [1.28, 7.65, 32.6], [-1.03, 3.24, 32.43], [3.18, 5.85, 31.91], [0.13, 5.85, 31.92], [-4.07, 3.24, 31.4], [0.27, 1.85, 31.23], [-3.8, 10.17, 30.64], [1.29, 5.49, 30.02], [-2.05, 1.79, 29.8], [-1.0, 6.66, 29.32], [-2.02, 9.59, 29.39], [3.05, 4.71, 28.87], [0.26, 8.37, 28.68], [-0.78, 1.45, 27.94], [-2.88, 10.63, 27.66], [1.02, 6.16, 27.1], [-0.95, 8.66, 26.75], [-1.87, 3.06, 26.77], [0.04, 0.3, 26.21], [2.32, 4.69, 25.69], [-0.07, 7.07, 25.37], [-1.21, 3.04, 24.67], [0.11, 4.82, 24.69], [-3.25, 3.5, 24.3]], "largest_force_eV_per_A": 0.071}, "notes_on_the_results": {"warnings": ["Alone, the slab of Sc₄C₃ carries a field, by which its bare levels were moved 0.13 eV.", "Alone, the slab of Sc₄C₃ has states deep in its gap, as a face that isn't fully reconstructed does. Its bare levels, the dipole and the work may therefore be far from a real surface's, and so may the line-up where the crystals hardly bond.", "The joined cell has rearranged, moving an atom of F in LaOF by 1.4 Å, and another search could end elsewhere.", "Alone, the slab of Sc₄C₃ has rearranged, moving an atom of C by 2.6 Å. Its bare levels are that slab's, and the work is measured against it.", "The joined cell is the search's own, and wasn't started again from the lower bare film, so it may not be the lowest. A lower one would have a higher work, and could have another line-up and dipole.", "The comparison with measurements had each search's own bare slabs and joined cell, so it doesn't test a work that is found this way."]}, "run_times": ["structure search with the learned potential PET-MAD and D3 (207 atoms): 775 s on 16 vCPUs (AMD EPYC).", "r²SCAN+rVV10 potentials and edges of a bulk crystal in our DFT code, 2 runs (6 to 14 atoms): 4 to 11 s each on 16 vCPUs (AMD EPYC, Intel Xeon).", "HSE06 band edges of a bulk crystal in our DFT code, 2 runs (6 to 14 atoms): 8 to 14 s each on 16 vCPUs (AMD EPYC).", "r²SCAN+rVV10 relaxation of a slab in our DFT code, 2 runs (207 atoms): 2,037 to 3,757 s each on 16 vCPUs (AMD EPYC).", "r²SCAN+rVV10 single point of a slab in our DFT code, 3 runs (81 to 207 atoms): 55 to 343 s each on 16 vCPUs (AMD EPYC, Intel Xeon).", "r²SCAN+rVV10 relaxation of a slab in our DFT code, 2 runs (81 to 207 atoms): 124 to 746 s each on 16 vCPUs (AMD EPYC).", "r²SCAN+rVV10 relaxation of a slab in our DFT code, 2 runs (126 atoms): 672 to 757 s each on 16 vCPUs (AMD EPYC).", "r²SCAN+rVV10 single point of a slab in our DFT code, 2 runs (126 atoms): 298 to 329 s each on 16 vCPUs (AMD EPYC).", "r²SCAN+rVV10 relaxation of the film that starts from the table's slab in our DFT code (126 atoms): 95 s on 16 vCPUs (Intel Xeon).", "r²SCAN+rVV10 single point of the film that starts from the table's slab in our DFT code (126 atoms): 169 s on 16 vCPUs (Intel Xeon).", "HSE06 band edges of LaOF, at listed points and over the zone, in our DFT code (6 atoms): 26 s on 16 vCPUs (AMD EPYC).", "HSE06 band edges of Sc₄C₃, at listed points and over the zone, in our DFT code (14 atoms): 19 s on 16 vCPUs (Intel Xeon)."]}